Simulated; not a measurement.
{"title": "Diffusion of Ti through ordered Ta₄N₃, as an interstitial", "series": ["Guests in ordered Ta₄N₃, between the sites", "Ti in conducting nitrides, between the sites"], "method": "Plane-wave PAW DFT in our DFT code, in a neutral periodic cell of the ideal crystal, of fixed size, at 0 K, with no zero-point energy or spin–orbit coupling. The learned potential PET-MAD-S 1.6 proposed starting structures, and gives none of the values. r²SCAN relaxed them with quicker settings: a 2×2×2 k-mesh, a smearing of 0.2 eV, coarser grids, larger cores for a host's late metals, and plane waves that fade out around 390 eV. r²SCAN's energies are single points at those structures, on a 6×6×6 mesh (interpolated from a coarser one) with that cutoff at 510 eV and a search for lower electronic and magnetic states, and are extrapolated from a smearing of 0.1 eV to none. PBEsol, RPBE and optB86b-vdW gave single points on the coarse mesh, with spin only where r²SCAN has moments and with those structures stretched to each one's own lattice, and take r²SCAN's correction for the mesh. HSE06 did likewise at r²SCAN's lattice, for r²SCAN's lowest form and highest saddle alone, though a hybrid on so coarse a mesh is unreliable in a conductor. Tantalum has 13 valence electrons.", "search": "The potential found 25 forms and tried 120 paths between them. r²SCAN then made 30 relaxations, screened the saddles that could matter by single points, and made 20 climbing-image elastic bands, from bent starts. No saddle's vibrations were calculated. The search lets the guest push out a host atom that stays near, but adds no other defect to the ideal crystal. This is diffusion through the perfect lattice, while in a real film grain boundaries are often much faster.", "definitions": "The migration barrier is the highest saddle of the lowest path found on which the guest can travel without end, over the defect's lowest form. The highest saddle over the guest's own element is the solution energy plus the barrier. The guest comes from hexagonal close-packed Ti. A relaxation volume is by how much the defect would swell the crystal at a fixed shape (which the bulk modulus also assumes), and directions are on the conventional cell's three axes.", "known_errors": "Interstitials' barriers in compounds haven't been checked against measurements. In tests, a final mesh 1.6 times as dense moved 9 barriers by 0.01 eV on average (0.4% of their size, and 0.03 eV at most), and 21 vacancies' formation energies by 0.03 eV on average (1.4% of their size, and 0.13 eV at most). Cells of twice the size moved 14 barriers by 0.09 eV on average (3.0% of their size, and 0.39 eV at most), and 12 vacancies' formation energies by 0.07 eV on average (2.3% of their size, and 0.29 eV at most). VASP in our DFT code's place moved 7 barriers by 0.01 eV on average (0.3% of their size, and 0.02 eV at most), and 4 vacancies' formation energies by 0.01 eV on average (0.3% of their size, and 0.02 eV at most). The search can miss a lower path or form. Of 53 routes that a test searched again, twice as hard and with other potentials, 4 ended with a saddle or a resting form over 0.1 eV lower, and 2 with one that much higher, by up to 23% of the barrier. ", "host": {"name": "ordered Ta₄N₃", "structure": "Nb₄N₃ type, which is rock salt with ordered vacancies on a quarter of the nitrogen sites", "space_group": "I4/mmm (139)", "r²SCAN lattice constants, Å": [4.381, 4.381, 8.578], "r²SCAN bulk modulus, GPa": 324, "supercell": "112 sites, at least 12.26 Å from their images", "formation energy, eV per atom": {"r²SCAN": -1.06, "PBEsol": -1.1, "RPBE": -0.75, "optB86b-vdW": -1.09}, "r²SCAN mean Bader charges, e": {"Ta": 1.41, "N": -1.89}}, "values": {"migration barrier, eV": {"r²SCAN": 2.62, "PBEsol": 2.59, "RPBE": 2.36, "optB86b-vdW": 2.5, "HSE06": 2.86}, "solution energy, eV": {"r²SCAN": 6.88, "PBEsol": 6.62, "RPBE": 6.63, "optB86b-vdW": 6.49}, "highest saddle over the guest's own element, eV": {"r²SCAN": 9.5, "PBEsol": 9.21, "RPBE": 8.99, "optB86b-vdW": 8.99}, "directions": "That barrier is for travel within the (0 0 1) plane or any equivalent.", "migration barrier in all three dimensions, eV": {"r²SCAN": 2.64, "PBEsol": 2.83, "RPBE": 2.51, "optB86b-vdW": 2.68}, "agreement": "r²SCAN, PBEsol, RPBE and optB86b-vdW put the migration barrier from 2.36 to 2.62 eV, a spread of 10% of r²SCAN's value."}, "rates": {"about": "Each is log₁₀ of a rate in s⁻¹, as ν exp(−E/kT) with that functional's energy. ν is 2.8 THz, the frequency in a sine-shaped well of the limiting hop's r²SCAN height, length and mass. That leaves out the entropy and the number of equivalent hops, which can add two or more decades, and an error of 0.1 eV is 0.75 decades at 400 °C.", "one interstitial's passages over the highest saddle": {"100 °C": {"r²SCAN": -22.9, "PBEsol": -22.5, "RPBE": -19.4, "optB86b-vdW": -21.3}, "400 °C": {"r²SCAN": -7.2, "PBEsol": -6.9, "RPBE": -5.2, "optB86b-vdW": -6.3}, "800 °C": {"r²SCAN": 0.1, "PBEsol": 0.3, "RPBE": 1.4, "optB86b-vdW": 0.7}}}, "the lowest form, in r²SCAN": {"form": "The guest lies off the sites, 1.62 Å from the nearest.", "guest's nearest atoms' distances, Å": {"N": [2.19, 2.19, 2.27], "Ta": [2.31, 2.31, 2.31, 2.72, 2.78, 2.79]}, "guest's Bader charge, e": 0.83, "guest's Bader volume, Å³": 9.0, "guest's moment, μB": 0.0, "relaxation volume, Å³": 16.5, "atoms around the guest (x y z from it, Å)": "N 0.56 1.52 1.47; N -1.52 -0.56 1.47; N -1.56 1.55 -0.58; Ta 0.73 2.04 -0.79; Ta -2.04 -0.73 -0.79; Ta 0.88 -0.89 1.94; Ta 0.52 -0.52 -2.62; Ta 2.68 -0.52 -0.56; Ta 0.52 -2.68 -0.56; Ta -1.61 1.61 1.75; N 2.81 1.68 -0.59; N -1.68 -2.81 -0.59; N 2.90 -0.58 1.57; N 0.58 -2.90 1.57; N 0.60 1.71 -2.83; N -1.71 -0.60 -2.83"}, "the highest saddle, in r²SCAN": {"on a hop in which": "an atom of Ta moves 1.42 Å and an atom of Ta moves 1.42 Å", "guest's nearest atoms' distances, Å": {"N": [2.09, 2.09, 2.19, 2.2]}, "guest's Bader charge, e": 1.4, "guest's Bader volume, Å³": 9.5, "guest's moment, μB": 0.0, "relaxation volume, Å³": 17.9, "atoms around the guest (x y z from it, Å)": "N 0.00 0.00 -2.09; N 0.00 0.00 2.09; N 0.00 -2.19 0.00; N 0.00 2.20 0.00; Ta -2.26 1.94 0.00; Ta 2.26 1.94 0.00; Ta -2.16 -0.08 2.07; Ta -2.16 -0.08 -2.07; Ta 2.16 -0.08 2.07; Ta 2.16 -0.08 -2.07; Ta -2.18 -2.20 0.00; Ta 2.18 -2.20 0.00; Ta 0.00 -2.19 2.25; Ta 0.00 -2.19 -2.25; Ta 0.00 2.19 -2.26; Ta 0.00 2.19 2.26"}, "path": {"about": "Energies here are r²SCAN's with the quicker settings, over form A, which is the lowest with the final ones. These hops can be repeated without end, and each round advances the guest by 3.1 Å along [1 1 0] on average.", "forms": {"A": {"energy, eV": 0.0, "form": "The guest lies off the sites, 1.62 Å from the nearest."}, "B": {"energy, eV": 0.77, "form": "The guest is on a site of Ta, 0.61 Å from its centre. Empty or shared site: Ta (3.5 Å from the guest). An atom of Ta (2.3 Å from the guest) lies off the sites, 2.18 Å from an atom of N. An atom of Ta (4.3 Å from the guest) lies off the sites, 2.02 Å from an atom of N."}, "C": {"energy, eV": 0.98, "form": "The guest lies off the sites, 0.86 Å from the nearest. Empty or shared site: Ta (0.9 Å from the guest). An atom of Ta (2.3 Å from the guest) lies off the sites, 2.19 Å from an atom of N."}, "D": {"energy, eV": 1.54, "form": "The guest is on a site of Ta, 0.02 Å from its centre. Empty or shared site: Ta (5.3 Å from the guest). An atom of Ta (4.2 Å from the guest) lies off the sites, 2.25 Å from an atom of N. An atom of Ta (6.0 Å from the guest) lies off the sites, 2.06 Å from an atom of N."}}, "hops": [{"from": "A", "to": "A", "in which": "the guest moves 1.13 Å", "top, eV": 0.7}, {"from": "A", "to": "B", "in which": "the guest moves 1.45 Å and an atom of Ta moves 1.38 Å", "top, eV": 1.16}, {"from": "B", "to": "C", "in which": "an atom of Ta moves 0.72 Å", "top, eV": 1.06}, {"from": "C", "to": "D", "in which": "an atom of Ta moves 1.49 Å and an atom of Ta moves 1.41 Å", "top, eV": 2.46}, {"from": "D", "to": "D", "in which": "an atom of Ta moves 1.42 Å and an atom of Ta moves 1.42 Å", "top, eV": 2.71}, {"from": "D", "to": "C", "in which": "an atom of Ta moves 1.49 Å and an atom of Ta moves 1.41 Å", "top, eV": 2.46}, {"from": "C", "to": "B", "in which": "an atom of Ta moves 0.72 Å", "top, eV": 1.06}, {"from": "B", "to": "A", "in which": "the guest moves 1.45 Å and an atom of Ta moves 1.38 Å", "top, eV": 1.16}]}, "notes_on_the_results": {"doubts": ["In r²SCAN this ideal crystal would gain by forming vacancies at any chemical potentials, so a real one probably differs from it, and nothing is given for an equilibrium."]}, "run_times": ["r²SCAN relaxation of the perfect supercell, in our DFT code (112 atoms): 73 s on 16 vCPUs (AMD EPYC).", "r²SCAN single points at the full cutoff, on the fine mesh with a search for lower electronic states, and on the coarse mesh, in our DFT code, 4 runs (112 to 113 atoms): 1,028 to 3,863 s each on 16 vCPUs (AMD EPYC, Intel Xeon).", "single points in PBEsol, RPBE, optB86b-vdW, in our DFT code, 2 runs (112 to 113 atoms): 108 to 791 s each on 8 vCPUs (AMD EPYC).", "relaxations of a reference crystal or molecule in each functional, in our DFT code, 8 runs (1 to 7 atoms): 5 to 128 s each on 8 vCPUs (AMD EPYC).", "a search for forms and paths with the learned potential PET-MAD-S 1.6, which only proposes structures, 2 runs (113 atoms): 2,244 to 2,499 s each on 8 vCPUs (AMD EPYC, Intel Xeon).", "a stretch of the search for the lowest path, which is many r²SCAN relaxations and elastic bands, in our DFT code, 8 runs (113 atoms): 3 to 3,632 s each on 16 vCPUs (AMD EPYC, Intel Xeon).", "r²SCAN single points at the full cutoff, on the fine mesh with a search for lower electronic states, and on the coarse mesh, in our DFT code (113 atoms): 1,350 s on 32 vCPUs (Intel Xeon).", "single points in HSE06, in our DFT code (113 atoms): 51 s on one H100."]}